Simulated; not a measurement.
{"material": "Fm-3m NiSi₂(110) on Fd-3m La₂Zr₂O₇(110)", "family": "metals on semiconductors and insulators", "design": {"substrate": "La2Zr2O7", "film": "NiSi2", "fit": 1}, "method": "One abrupt interface between two stoichiometric slabs in vacuum, at 0 K, with the film strained to the substrate. Indices are on the axes of each space group's standard setting. Each crystal was relaxed beforehand in r²SCAN+rVV10 in VASP. The learned potential PET-MAD ranked its faces and endings, and with D3 chose the arrangement, and but for magnetic metals and some other magnets set the film's thinning and inner displacements and each slab's far face, which DFT holds as they are. r²SCAN+rVV10 in our DFT code (PAW, 480 eV, dipole correction) relaxed up to 6 Å on each side of the interface, and the same atoms of each slab alone, for up to three pairs of endings. The values are those of the pair with the highest work of separation less the cost of its two cuts, which is the potential's less what the bare slabs gain in DFT. Band edges are those of the unstrained bulk crystals in HSE06, plus any spin–orbit shift from r²SCAN in VASP, lined up by the atoms' potentials in each slab's middle, and followed to the interface along any field there.", "check_against_measurements": {"summary": "The barriers were compared with published measurements on 249 pairs, whatever face was measured and with a pair's two barriers related by its measured gap, and were 0.45 eV off for electrons and 0.53 for holes (root mean square), with the largest misses on wide gaps. Their differences between two substrates under one metal beat predicting none, though for electrons only narrowly without the gaps of over 5 eV, but those between two metals on one substrate didn't: they were 0.44 eV off against 0.38, though 70% of those measured at 0.2 eV or more had the right sign. The works were compared with those of 62 pairs, mostly from liquid drops on ceramics or glass and then raised by 28% (the median by which the solid metals' calculated surface energies exceed their liquids' measured surface tensions), and were 0.76 J/m² too high on average, most of all on nitrides, SiC and diamond, and their differences were worse than predicting none (1.04 against 0.54 J/m²). The dipole is unchecked. Where two metals' barriers were calculated to differ by 0.65 eV or more, the measured difference was typically a third of that, so a ranking of metals is the calculation's, and may not hold in real contacts. The 25 electron barriers that were calculated at 0.6 eV or less, with 1.5 eV or more for holes, were 0.5 eV too low on average. About a fifth of the library was added after this comparison: most of its magnets, ordered alloys and semimetals, every crystal of over 24 atoms, and those with Pr, Nd or a noble gas. Eleven electron barriers with those metals, seven of them Cr's, were then 0.77 eV off, or 0.43 without Cr on BN, which was 2.2 eV too low. Three more were stopped unfinished.", "properties": {"electron barrier": {"bar": "missed, with an error in a change of substrate of 0.63 eV, against a bar of 0.40 and 1.31 for predicting no change", "least_change_taken_as_resolved": "0.65 eV"}, "hole barrier": {"bar": "missed, with an error in a change of substrate of 0.80 eV, against a bar of 0.40 and 1.71 for predicting no change", "least_change_taken_as_resolved": "0.8 eV"}}, "failed": {"a barrier's change between two metals on one substrate": "an error of 0.44 eV, against a bar of 0.40 and 0.38 for predicting no change", "work of separation": "an error in a change of 1.04 J/m², against a bar of 0.45 and 0.54 for predicting no change"}}, "known_limit": "Against measurements of liquid metals on crystals with a gap, this method's works of separation did worse than predicting no change. They are those of ideal, clean faces, and can be many times the measured ones, above all on diamond, SiC and nitrides. Our DFT code often warns that a k-mesh, which is shifted off Γ, lacks the crystal's symmetry. For 107 bulk crystals with that warning, the HSE06 gaps were within 0.1 eV of VASP's. Its effect on the slabs is untested.", "warnings": ["Nothing tests how far the two crystals would react in time, or whether this interface could be grown. Other faces, endings or oxygen contents can give very different values."], "caution": "Some of these results are doubtful; see the notes after them.", "substrate": {"formula": "La2Zr2O7", "space_group": "Fd-3m", "lattice_lengths_A": [10.784, 10.784, 10.784], "face": "(110)", "cells_in_the_ending": 1, "outer_planes_before_relaxing": "O₂, LaZr at 0.3 Å, O₂ at 0.7 Å, La₂Zr₂O₆ at 2.2 Å (the cut goes through a plane of O₄, and leaves it partly filled, with O₂)", "on_the_relaxed_bare_face": "each element's outermost atom lies at a depth of 0.0 Å for O, 0.2 Å for La and 0.3 Å for Zr", "hse06_gap_eV": 5.55, "r2scan_rvv10_gap_without_spin_orbit_coupling_eV": 4.49, "spin_orbit_coupling_included": true, "bare_ionisation_energy_eV": 6.64, "bare_electron_affinity_eV": 1.1}, "film": {"formula": "NiSi2", "space_group": "Fm-3m", "lattice_lengths_A": [5.375, 5.375, 5.375], "face": "(110)", "cells_in_the_ending": 1, "outer_planes_before_relaxing": "NiSi₂, NiSi₂ at 1.9 Å", "on_the_relaxed_bare_face": "each element's outermost atom lies at a depth of 0.0 Å for Si and 0.1 Å for Ni", "note": "The lattice lengths are the unstrained crystal's, and the bare levels the strained film's.", "bare_work_function_eV": 4.74}, "fit": "4 cells of NiSi₂(110) on 1 of La₂Zr₂O₇(110), with [1-10] along [1-10], in 82.2 Å² and 194 atoms; the film is strained by +0.3% and +0.3% in the plane and −0.1% along its normal", "values": {"electron_barrier_eV": 1.8, "hole_barrier_eV": 3.74, "work_of_separation_J_per_m2": 0.94, "shortest_distance_across_A": 1.68, "interface_dipole_eV": 1.84}, "standard_errors": {}, "definitions": {"electron_barrier_eV": "The substrate's conduction edge less the Fermi level.", "hole_barrier_eV": "The Fermi level less the substrate's valence edge.", "work_of_separation_J_per_m2": "The energy to part the interface into two relaxed slabs, with the film still strained.", "shortest_distance_across_A": "The shortest distance between an atom of the substrate and one of the film.", "interface_dipole_eV": "How far joining raises the film's levels against the substrate's, from where a common vacuum level puts them."}, "search": ["the learned potential PET-MAD, with D3's dispersion, relaxed 32 placings, and has a work of separation of 0.94 J/m² for this one", "La₂Zr₂O₇ ends, before relaxing and in one cell of its face, in O₂, LaZr at 0.3 Å, O₂ at 0.7 Å, La₂Zr₂O₆ at 2.2 Å (the cut goes through a plane of O₄, and leaves it partly filled, with O₂)", "NiSi₂ ends, before relaxing and in one cell of its face, in NiSi₂, NiSi₂ at 1.9 Å"], "other_endings": [], "bonding": "shortest distance across 1.68 Å (Si–O, the film's atom first); contacts within 1.17 times their covalent radii and 0.7 Å of both atoms' shortest: Si–O 2.4 per nm² at 1.68 Å, Si–La 2.4 per nm² at 3.14 Å, Si–Zr 2.4 per nm² at 3.14 Å, Ni–La 1.2 per nm² at 3.14 Å, Ni–Zr 1.2 per nm² at 3.32 Å", "structure": {"cell_A": [[7.625, 0.0, 0.0], [0.0, 10.784, 0.0], [0.0, 0.0, 46.08]], "symbols": "O O La Zr O O La La Zr Zr O O O O O O O O O O La La Zr Zr O O O O La La Zr Zr O O O O O O O O O O La La Zr Zr O O O O La La Zr Zr O O O O O O O O O O La La Zr Zr O O O O La La Zr Zr O O O O O O O O O O La La Zr Zr O O O O La La Zr Zr O O O O O O O O La Zr O O Ni Si Si Ni Si Si Ni Si Si Ni Si Si Ni Si Si Ni Si Si Ni Si Si Ni Si Si Ni Si Si Ni Si Si Ni Si Si Ni Si Si Ni Si Si Ni Si Si Ni Si Si Ni Si Si Ni Si Si Ni Si Si Ni Si Si Ni Si Si Ni Si Si Ni Si Si Ni Si Si Ni Si Si Ni Si Si Ni Si Si Ni Si Si Ni Si Si", "substrate_atoms": 110, "positions_from_the_learned_potential_A": [[5.93, 8.13, 6.69], [1.7, 8.14, 6.68], [3.81, 9.62, 6.91], [7.62, 9.26, 7.01], [1.49, 0.01, 7.23], [6.13, 0.01, 7.23], [1.93, 6.74, 8.69], [5.7, 6.74, 8.68], [1.81, 1.2, 8.85], [5.82, 1.2, 8.85], [3.81, 8.34, 8.72], [0.0, 5.55, 8.83], [0.0, 2.13, 8.78], [3.81, 0.68, 8.56], [0.0, 8.57, 8.84], [3.81, 5.23, 8.77], [1.6, 10.75, 10.37], [2.25, 2.71, 10.23], [5.37, 2.71, 10.22], [6.03, 10.75, 10.37], [7.62, 4.05, 10.53], [3.81, 9.31, 10.76], [7.62, 9.36, 10.75], [3.81, 4.12, 10.53], [6.03, 8.11, 11.01], [5.38, 5.39, 11.04], [2.24, 5.39, 11.04], [1.6, 8.11, 11.02], [5.72, 1.35, 12.57], [1.91, 1.35, 12.57], [5.72, 6.74, 12.57], [1.91, 6.74, 12.57], [0.0, 2.7, 12.57], [3.81, 0.0, 12.57], [3.81, 7.63, 12.57], [0.0, 5.85, 12.57], [3.81, 3.16, 12.57], [0.0, 10.32, 12.57], [5.39, 5.39, 14.15], [6.05, 8.09, 14.15], [1.58, 8.09, 14.15], [2.23, 5.39, 14.15], [3.81, 9.44, 14.48], [0.0, 4.04, 14.48], [3.81, 4.04, 14.48], [0.0, 9.44, 14.48], [2.23, 2.7, 14.81], [1.58, 0.0, 14.81], [6.05, 0.0, 14.81], [5.39, 2.7, 14.81], [1.91, 6.74, 16.39], [5.72, 6.74, 16.39], [1.91, 1.35, 16.39], [5.72, 1.35, 16.39], [3.81, 8.09, 16.39], [0.0, 5.39, 16.39], [0.0, 2.23, 16.39], [3.81, 0.46, 16.39], [0.0, 8.55, 16.39], [3.81, 4.93, 16.39], [1.58, 0.0, 17.97], [2.23, 2.7, 17.97], [5.39, 2.7, 17.97], [6.05, 0.0, 17.97], [0.0, 4.04, 18.29], [3.81, 9.44, 18.29], [0.0, 9.44, 18.29], [3.81, 4.04, 18.29], [6.05, 8.09, 18.62], [5.39, 5.39, 18.62], [2.23, 5.39, 18.62], [1.58, 8.09, 18.62], [5.72, 1.35, 20.2], [1.91, 1.35, 20.2], [5.72, 6.74, 20.2], [1.91, 6.74, 20.2], [0.0, 2.7, 20.2], [3.81, 0.0, 20.2], [3.81, 7.63, 20.2], [0.0, 5.85, 20.2], [3.81, 3.16, 20.2], [0.0, 10.32, 20.2], [5.38, 5.42, 21.76], [6.05, 8.12, 21.77], [1.57, 8.12, 21.76], [2.25, 5.43, 21.76], [3.81, 9.26, 21.99], [7.62, 4.11, 22.16], [3.81, 4.13, 22.18], [7.62, 9.38, 22.11], [2.21, 2.76, 22.44], [1.64, 0.02, 22.38], [5.98, 0.02, 22.37], [5.42, 2.75, 22.44], [1.95, 6.64, 24.16], [5.68, 6.65, 24.16], [1.83, 1.33, 23.85], [5.79, 1.32, 23.85], [3.81, 8.23, 24.06], [0.0, 5.52, 23.94], [7.62, 2.18, 24.05], [3.81, 1.08, 24.38], [0.0, 8.53, 24.05], [3.82, 5.15, 23.99], [1.56, 10.58, 25.18], [6.07, 10.58, 25.18], [3.81, 9.81, 25.81], [7.62, 9.52, 25.87], [6.01, 8.01, 26.32], [1.63, 8.01, 26.32], [3.81, 0.9, 39.29], [5.72, 10.25, 39.4], [5.72, 7.71, 39.4], [5.71, 8.98, 37.35], [3.81, 7.64, 37.5], [3.81, 10.32, 37.51], [3.81, 0.89, 35.57], [5.71, 10.35, 35.56], [5.71, 7.61, 35.56], [5.71, 8.98, 33.68], [3.81, 7.63, 33.68], [3.81, 10.32, 33.69], [3.81, 0.86, 31.81], [5.71, 10.3, 31.78], [5.71, 7.64, 31.76], [5.73, 8.95, 29.86], [3.81, 7.62, 29.82], [3.81, 10.32, 29.88], [3.81, 1.03, 28.18], [5.75, 10.56, 28.14], [5.75, 7.43, 27.88], [3.81, 6.29, 39.29], [5.72, 4.86, 39.4], [5.72, 2.32, 39.4], [5.71, 3.59, 37.35], [3.81, 2.25, 37.5], [3.81, 4.93, 37.51], [3.81, 6.28, 35.57], [5.71, 4.95, 35.56], [5.71, 2.22, 35.56], [5.71, 3.59, 33.68], [3.81, 2.24, 33.68], [3.81, 4.93, 33.69], [3.81, 6.31, 31.81], [5.71, 4.99, 31.83], [5.71, 2.21, 31.82], [5.7, 3.61, 30.04], [3.81, 2.31, 29.97], [3.81, 4.93, 29.91], [3.82, 6.18, 28.07], [5.7, 4.81, 27.93], [5.7, 2.35, 28.0], [7.62, 0.9, 39.29], [1.91, 10.25, 39.4], [1.9, 7.71, 39.4], [1.9, 8.98, 37.35], [7.62, 7.64, 37.5], [7.62, 10.32, 37.51], [7.62, 0.89, 35.57], [1.9, 10.35, 35.56], [1.9, 7.61, 35.56], [1.9, 8.98, 33.68], [7.62, 7.63, 33.68], [7.62, 10.32, 33.69], [7.62, 0.87, 31.81], [1.9, 10.3, 31.78], [1.9, 7.64, 31.76], [1.89, 8.95, 29.86], [7.62, 7.58, 29.78], [7.62, 10.34, 29.89], [7.62, 1.05, 28.17], [1.87, 10.56, 28.14], [1.89, 7.43, 27.88], [7.62, 6.29, 39.29], [1.91, 4.86, 39.4], [1.9, 2.32, 39.4], [1.9, 3.59, 37.35], [7.62, 2.25, 37.5], [7.62, 4.93, 37.51], [7.62, 6.28, 35.57], [1.9, 4.95, 35.56], [1.9, 2.22, 35.56], [1.9, 3.59, 33.68], [7.62, 2.24, 33.68], [7.62, 4.93, 33.69], [7.62, 6.31, 31.8], [1.9, 4.99, 31.83], [1.9, 2.21, 31.82], [1.91, 3.61, 30.04], [7.62, 2.32, 29.97], [7.62, 4.89, 29.96], [0.01, 6.06, 28.12], [1.93, 4.81, 27.93], [1.91, 2.35, 28.0]], "relaxed_positions_A": [[5.93, 8.13, 6.69], [1.7, 8.14, 6.68], [3.81, 9.62, 6.91], [7.62, 9.26, 7.01], [1.49, 0.01, 7.23], [6.13, 0.01, 7.23], [1.93, 6.74, 8.69], [5.7, 6.74, 8.68], [1.81, 1.2, 8.85], [5.82, 1.2, 8.85], [3.81, 8.34, 8.72], [0.0, 5.55, 8.83], [0.0, 2.13, 8.78], [3.81, 0.68, 8.56], [0.0, 8.57, 8.84], [3.81, 5.23, 8.77], [1.6, 10.75, 10.37], [2.25, 2.71, 10.23], [5.37, 2.71, 10.22], [6.03, 10.75, 10.37], [7.62, 4.05, 10.53], [3.81, 9.31, 10.76], [7.62, 9.36, 10.75], [3.81, 4.12, 10.53], [6.03, 8.11, 11.01], [5.38, 5.39, 11.04], [2.24, 5.39, 11.04], [1.6, 8.11, 11.02], [5.72, 1.35, 12.57], [1.91, 1.35, 12.57], [5.72, 6.74, 12.57], [1.91, 6.74, 12.57], [0.0, 2.7, 12.57], [3.81, 0.0, 12.57], [3.81, 7.63, 12.57], [0.0, 5.85, 12.57], [3.81, 3.16, 12.57], [0.0, 10.32, 12.57], [5.39, 5.39, 14.15], [6.05, 8.09, 14.15], [1.58, 8.09, 14.15], [2.23, 5.39, 14.15], [3.81, 9.44, 14.48], [0.0, 4.04, 14.48], [3.81, 4.04, 14.48], [0.0, 9.44, 14.48], [2.23, 2.7, 14.81], [1.58, 0.0, 14.81], [6.05, 0.0, 14.81], [5.39, 2.7, 14.81], [1.91, 6.74, 16.39], [5.72, 6.74, 16.39], [1.91, 1.35, 16.39], [5.72, 1.35, 16.39], [3.81, 8.09, 16.39], [0.0, 5.39, 16.39], [0.0, 2.23, 16.39], [3.81, 0.46, 16.39], [0.0, 8.55, 16.39], [3.81, 4.93, 16.39], [1.58, 0.0, 17.97], [2.23, 2.7, 17.97], [5.39, 2.7, 17.97], [6.05, 0.0, 17.97], [0.0, 4.04, 18.29], [3.81, 9.44, 18.29], [0.0, 9.44, 18.29], [3.81, 4.04, 18.29], [6.05, 8.09, 18.62], [5.39, 5.39, 18.62], [2.23, 5.39, 18.62], [1.58, 8.09, 18.62], [5.72, 1.35, 20.2], [1.91, 1.35, 20.2], [5.72, 6.74, 20.2], [1.91, 6.74, 20.2], [0.0, 2.7, 20.2], [3.81, 0.0, 20.2], [3.81, 7.63, 20.2], [0.0, 5.85, 20.2], [3.81, 3.16, 20.2], [0.0, 10.32, 20.2], [5.38, 5.42, 21.76], [6.05, 8.11, 21.77], [1.57, 8.11, 21.77], [2.24, 5.42, 21.76], [3.81, 9.29, 22.01], [7.62, 4.08, 22.17], [3.81, 4.11, 22.19], [7.63, 9.39, 22.12], [2.2, 2.74, 22.43], [1.64, 0.01, 22.37], [5.99, 0.01, 22.37], [5.42, 2.74, 22.43], [1.94, 6.66, 24.08], [5.69, 6.66, 24.08], [1.83, 1.32, 23.87], [5.8, 1.32, 23.87], [3.81, 8.23, 24.06], [-0.0, 5.52, 23.93], [7.62, 2.19, 24.03], [3.81, 1.0, 24.31], [-0.0, 8.51, 24.05], [3.81, 5.15, 23.98], [1.55, 10.55, 25.16], [6.08, 10.55, 25.16], [3.81, 9.8, 25.8], [7.62, 9.46, 25.87], [6.04, 7.96, 26.38], [1.58, 7.96, 26.38], [3.81, 0.88, 39.34], [5.72, 10.24, 39.45], [5.72, 7.7, 39.45], [5.72, 8.97, 37.41], [3.81, 7.63, 37.56], [3.81, 10.31, 37.56], [3.81, 0.88, 35.62], [5.72, 10.33, 35.61], [5.72, 7.6, 35.61], [5.72, 8.97, 33.74], [3.81, 7.62, 33.74], [3.81, 10.31, 33.74], [3.81, 0.84, 31.87], [5.72, 10.27, 31.81], [5.71, 7.63, 31.8], [5.73, 8.92, 29.89], [3.81, 7.61, 29.85], [3.81, 10.3, 29.92], [3.81, 1.0, 28.23], [5.75, 10.54, 28.15], [5.72, 7.38, 27.92], [3.81, 6.28, 39.34], [5.72, 4.85, 39.45], [5.72, 2.31, 39.45], [5.72, 3.58, 37.41], [3.81, 2.24, 37.56], [3.81, 4.92, 37.56], [3.81, 6.27, 35.62], [5.72, 4.94, 35.61], [5.72, 2.21, 35.61], [5.72, 3.58, 33.74], [3.81, 2.23, 33.74], [3.81, 4.92, 33.74], [3.81, 6.3, 31.87], [5.71, 4.97, 31.86], [5.71, 2.19, 31.87], [5.71, 3.58, 30.08], [3.81, 2.28, 30.0], [3.81, 4.91, 29.97], [3.81, 6.15, 28.14], [5.7, 4.81, 28.0], [5.71, 2.32, 28.0], [7.63, 0.88, 39.34], [1.91, 10.24, 39.45], [1.91, 7.7, 39.45], [1.91, 8.97, 37.41], [7.63, 7.63, 37.56], [7.62, 10.31, 37.56], [7.62, 0.88, 35.62], [1.9, 10.33, 35.61], [1.9, 7.6, 35.61], [1.9, 8.97, 33.74], [7.62, 7.62, 33.74], [7.62, 10.31, 33.74], [7.62, 0.85, 31.87], [1.9, 10.27, 31.81], [1.91, 7.63, 31.8], [1.9, 8.92, 29.89], [7.62, 7.6, 29.78], [7.62, 10.31, 29.93], [7.62, 1.02, 28.22], [1.87, 10.54, 28.15], [1.9, 7.38, 27.92], [7.63, 6.28, 39.34], [1.91, 4.85, 39.45], [1.91, 2.31, 39.45], [1.91, 3.58, 37.41], [7.63, 2.24, 37.56], [7.62, 4.92, 37.56], [7.62, 6.27, 35.62], [1.9, 4.94, 35.61], [1.9, 2.21, 35.61], [1.9, 3.58, 33.74], [7.62, 2.23, 33.74], [7.62, 4.92, 33.74], [7.62, 6.3, 31.84], [1.91, 4.97, 31.86], [1.91, 2.19, 31.87], [1.91, 3.58, 30.08], [7.62, 2.28, 30.0], [7.62, 4.85, 30.01], [-0.0, 6.03, 28.18], [1.93, 4.81, 28.0], [1.91, 2.32, 28.0]], "largest_force_eV_per_A": 0.01}, "notes_on_the_results": {"warnings": ["La₂Zr₂O₇'s bare levels, and so the dipole, are those of its partly filled plane, and may be far from a real surface's. So may the line-up, where the crystals hardly bond."]}, "run_times": ["structure search with the learned potential PET-MAD and D3 (194 atoms): 365 s on 16 vCPUs (Intel Xeon).", "r²SCAN+rVV10 potentials and edges of a bulk crystal in our DFT code (22 atoms): 9 s on 16 vCPUs (AMD EPYC).", "HSE06 band edges of a bulk crystal in our DFT code (22 atoms): 13 s on 60 vCPUs (AMD EPYC).", "r²SCAN+rVV10 relaxation of a slab in our DFT code, 3 runs (84 to 194 atoms): 54 to 541 s each on 16 vCPUs (AMD EPYC).", "r²SCAN+rVV10 single point of a slab in our DFT code, 3 runs (84 to 194 atoms): 70 to 385 s each on 16 vCPUs (AMD EPYC)."]}